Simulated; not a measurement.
{"material": "amorphous Al₄₅Si₃₁Sc₁₆La₈ oxide", "family": "silicate, aluminate and oxynitride glasses", "design": {"Al": 45, "Mg": 0, "Sr": 0, "La": 8, "Y": 0, "Sc": 16, "Ta": 0, "Ti": 0, "nitrogen": 0}, "nominal_atomic_percent": {"Al": 16.95, "Si": 11.68, "Sc": 6.03, "La": 3.01, "O": 62.34}, "method": "One small cell of this glass, which a learned potential quenched from the melt. r²SCAN in the DFT code relaxed the atoms without spin, in a cell whose volume the potential had set, and HSE06 was run on the result. A gap lies between a cell's highest filled and lowest empty levels at Γ, so tail and defect states count. The formation energy is from the elements' crystals and O₂ and N₂ molecules, with no correction. The quench is many orders of magnitude faster than any real melt's, and the glass has no hydrogen or pores, so a deposited film may be denser or lighter. This composition may crystallise or unmix when it is really melted.", "check_against_measurements": "None of these values has been checked against measurements.", "atoms_in_the_cell": {"Al": 13, "La": 2, "O": 48, "Sc": 5, "Si": 9}, "shows_crystalline_order": false, "formation_energy_ev_per_atom": -3.19, "r2scan_gap_ev": 4.495, "hse06_gap_ev": 5.804, "relaxation": {"converged": true, "steps": 6, "energy_change_ev": -0.086, "largest_force_left_ev_per_angstrom": 0.04}, "structure_from_the_learned_potential": {"cubic_cell_side_angstrom": 10.014, "positions_angstrom": {"Al": [[2.274, 6.216, 4.302], [2.713, 0.937, 5.961], [1.318, 8.201, 6.715], [2.995, 4.136, 1.845], [1.574, 4.889, 8.848], [0.223, 0.39, 8.446], [8.413, 2.044, 2.287], [5.665, 0.893, 7.19], [1.523, 1.908, 3.386], [0.963, 2.948, 6.847], [9.183, 7.436, 8.736], [2.692, 9.224, 4.024], [4.801, 6.713, 4.578]], "La": [[9.885, 4.951, 1.742], [2.842, 1.827, 9.685]], "O": [[4.239, 0.424, 1.228], [8.703, 0.24, 1.947], [4.636, 4.13, 1.165], [2.868, 2.445, 2.345], [6.578, 9.508, 6.72], [5.256, 4.334, 7.54], [5.551, 6.104, 3.108], [4.848, 3.28, 4.124], [1.921, 9.397, 5.616], [1.957, 7.854, 0.602], [8.699, 2.991, 0.728], [1.937, 4.025, 0.396], [6.645, 2.23, 6.703], [7.617, 5.347, 1.938], [2.287, 4.024, 7.393], [0.257, 6.077, 9.061], [9.189, 5.517, 4.281], [1.118, 0.43, 9.969], [1.993, 2.351, 5.113], [7.955, 3.339, 3.736], [4.069, 1.65, 6.761], [3.609, 5.559, 5.238], [7.573, 3.811, 8.587], [3.888, 0.399, 4.431], [0.956, 6.946, 5.42], [5.93, 7.256, 5.7], [0.08, 2.591, 2.771], [6.655, 9.544, 0.302], [8.97, 8.26, 0.329], [0.012, 8.761, 7.783], [7.752, 7.293, 7.748], [0.202, 3.428, 8.53], [2.047, 5.169, 2.923], [6.541, 2.0, 2.265], [8.776, 1.311, 8.626], [7.385, 4.641, 5.977], [5.957, 6.578, 0.428], [0.099, 7.581, 3.048], [4.338, 8.387, 9.601], [7.211, 8.022, 2.313], [1.416, 1.266, 7.402], [3.331, 7.618, 3.896], [3.195, 5.944, 9.234], [1.58, 0.119, 3.018], [5.015, 0.818, 8.86], [9.67, 3.369, 5.827], [2.524, 7.961, 7.873], [8.452, 7.965, 5.303]], "Sc": [[3.931, 3.667, 5.952], [0.684, 9.073, 1.489], [5.064, 5.17, 9.476], [6.185, 3.963, 2.808], [4.687, 1.508, 2.972]], "Si": [[7.85, 9.071, 1.237], [2.929, 7.583, 9.373], [6.57, 6.582, 1.899], [6.746, 3.741, 7.178], [8.583, 4.141, 4.984], [8.797, 2.842, 9.132], [7.153, 8.025, 6.417], [9.539, 7.114, 4.48], [5.093, 9.731, 0.039]]}}, "structure_relaxed_by_dft": {"cubic_cell_side_angstrom": 10.014, "positions_angstrom": {"Al": [[2.278, 6.21, 4.316], [2.703, 0.937, 5.961], [1.313, 8.212, 6.708], [3.003, 4.153, 1.84], [1.547, 4.883, 8.849], [0.189, 0.388, 8.431], [8.417, 2.013, 2.278], [5.683, 0.903, 7.178], [1.543, 1.893, 3.378], [0.962, 2.945, 6.85], [9.175, 7.436, 8.727], [2.712, 9.227, 4.006], [4.799, 6.705, 4.596]], "La": [[9.878, 4.905, 1.791], [2.816, 1.823, 9.674]], "O": [[4.249, 0.442, 1.205], [8.71, 0.215, 1.941], [4.635, 4.138, 1.146], [2.875, 2.453, 2.331], [6.592, 9.512, 6.713], [5.259, 4.329, 7.561], [5.549, 6.095, 3.127], [4.842, 3.269, 4.119], [1.919, 9.401, 5.595], [1.961, 7.873, 0.601], [8.7, 2.984, 0.731], [1.909, 4.058, 0.422], [6.642, 2.253, 6.677], [7.605, 5.352, 1.923], [2.301, 4.005, 7.405], [0.257, 6.091, 9.016], [9.18, 5.525, 4.299], [1.079, 0.423, 9.962], [2.003, 2.349, 5.107], [7.972, 3.351, 3.739], [4.073, 1.642, 6.74], [3.61, 5.542, 5.251], [7.589, 3.812, 8.585], [3.893, 0.413, 4.406], [0.961, 6.932, 5.433], [5.935, 7.249, 5.711], [0.09, 2.549, 2.763], [6.66, 9.537, 0.303], [8.971, 8.253, 0.326], [10.013, 8.76, 7.767], [7.735, 7.292, 7.753], [0.22, 3.413, 8.546], [2.047, 5.153, 2.947], [6.551, 2.002, 2.274], [8.75, 1.316, 8.616], [7.369, 4.649, 5.984], [5.936, 6.591, 0.454], [0.114, 7.559, 3.057], [4.332, 8.409, 9.586], [7.204, 8.021, 2.327], [1.405, 1.26, 7.398], [3.33, 7.612, 3.908], [3.188, 5.964, 9.236], [1.6, 0.109, 2.986], [5.04, 0.828, 8.846], [9.671, 3.399, 5.842], [2.525, 7.987, 7.862], [8.461, 7.967, 5.311]], "Sc": [[3.945, 3.644, 5.968], [0.689, 9.068, 1.482], [5.044, 5.211, 9.493], [6.213, 3.941, 2.831], [4.688, 1.515, 2.947]], "Si": [[7.848, 9.051, 1.235], [2.939, 7.602, 9.365], [6.559, 6.583, 1.926], [6.747, 3.746, 7.191], [8.572, 4.153, 5.005], [8.802, 2.839, 9.135], [7.153, 8.027, 6.423], [9.543, 7.116, 4.488], [5.103, 9.749, 0.021]]}}, "run_times": ["a learned potential's quench at 7 K/ps in LAMMPS, 4 melts to a run, 4 runs (401 atoms): 2,782 to 3,992 s each on 4 vCPUs (AMD EPYC, Intel Xeon).", "a learned potential's quench of 6 small cells in LAMMPS (77 atoms): 228 s on 4 vCPUs (AMD EPYC).", "r²SCAN relaxation, 6 runs (77 to 82 atoms): 24 to 110 s each on 16 vCPUs (Intel Xeon).", "r²SCAN single point, 6 runs (77 to 82 atoms): 9 to 15 s each on 16 vCPUs (Intel Xeon).", "HSE06 single point, 6 runs (77 to 82 atoms): 21 to 43 s each on 16 vCPUs (Intel Xeon)."]}